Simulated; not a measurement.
{"series": "Local modes of Si on a site of In paired with another defect, in zinc-blende InP", "what_changes": "the partner, with the pair's charge", "about": "These values are gathered from the members' own records, and the series may have further members that aren't given here. A pair of members is compared in the methods that have both. The methods disagree on it if two put it in opposite orders, each by more than any stated margin, and it's otherwise too close to tell if one is within that margin. Signs are counted likewise. A percentage is null where the mean size is within the margin. Agreement between methods doesn't show that they're right.", "quantities": [{"quantity": "the harmonic wavenumber of the highest local vibrational mode of the defect's light atoms and their neighbours, in cm⁻¹", "methods_and_checks": ["Plane-wave PAW DFT in VASP, by finite displacements, in cells of 64 to 224 sites. Each method relaxes the defect itself, on one fixed lattice. A mode counts as local only outside the host's phonon bands, so a defect with none may still vibrate faster than one whose mode lies in a gap between them. Another method's value is for the mode that is highest in r²SCAN, though it may not be that method's own highest. It's r²SCAN's value times their ratio, which may be from a smaller cell or fewer k-points. A small v is a vacancy. For modes of heavier atoms, r²SCAN passed a check against 45 measured lines in semiconductors, with none in an oxide. It found no mode for one. Its harmonic values of the rest were 2.0% off on average and 9% at worst, and its changes between defects in one host were 8% off, with the right sign in 269 of the 270 that were over 3%. HSE06 was about 2% off, and PBEsol and RPBE 3 to 4% too low."], "members": [{"member": "Si_In–v_In(-1)", "note": "In r²SCAN it lies 30% above the host's phonon bands. The light atom with the largest share is Si (62%), which is nearest to P at 2.25 Å and P at 2.32 Å. A small gap between its levels may soften it.", "r²SCAN": 444.0, "HSE06": 454.0, "PBEsol": 431.0, "RPBE": 441.0}, {"member": "Si_In–v_In(-2)", "note": "In r²SCAN it lies 30% above the host's phonon bands. The light atom with the largest share is Si (61%), which is nearest to P at 2.25 Å and P at 2.32 Å.", "r²SCAN": 443.0, "HSE06": 450.0, "PBEsol": 430.0, "RPBE": 440.0}, {"member": "Si_In–v_P(+1)", "note": "In r²SCAN it lies 24% above the host's phonon bands. The light atom with the largest share is Si (56%), which is nearest to P at 2.29 Å and P at 2.29 Å.", "r²SCAN": 425.0, "HSE06": 430.0, "PBEsol": 410.0, "RPBE": 426.0}, {"member": "Si_In–v_P(0)", "note": "In r²SCAN it lies 10% above the host's phonon bands. The light atom with the largest share is Si (40%), which is nearest to P at 2.36 Å and P at 2.36 Å.", "r²SCAN": 376.0, "HSE06": 381.0, "PBEsol": 368.0, "RPBE": 379.0}, {"member": "Mg_In–Si_In(0)", "note": "In r²SCAN it lies 25% above the host's phonon bands. The light atom with the largest share is Si (60%), which is nearest to P at 2.28 Å and P at 2.31 Å.", "r²SCAN": 427.0, "HSE06": 436.0, "PBEsol": 419.0, "RPBE": 430.0}, {"member": "P_In–Si_In(+1)", "note": "In r²SCAN it lies 40% above the host's phonon bands. The light atom with the largest share is Si (56%), which is nearest to P at 2.21 Å and P at 2.29 Å.", "r²SCAN": 478.0, "HSE06": 488.0, "PBEsol": 449.0, "RPBE": 467.0}, {"member": "P_In–Si_In(+2)", "note": "In r²SCAN it lies 24% above the host's phonon bands. The light atom with the largest share is Si (58%), which is nearest to P at 2.28 Å and P at 2.31 Å.", "r²SCAN": 424.0, "HSE06": 431.0, "PBEsol": 399.0, "RPBE": 415.0}, {"member": "Cd_In–Si_In(0)", "note": "In r²SCAN it lies 25% above the host's phonon bands. The light atom with the largest share is Si (60%), which is nearest to P at 2.28 Å and P at 2.31 Å.", "r²SCAN": 427.0, "HSE06": 435.0, "PBEsol": 417.0, "RPBE": 430.0}], "agreement": {"margin": 10.0, "all methods": {"on_each_member's_sign": {"agree": 8, "disagree": 0}, "on_each_pair's_order": {"agree": 19, "disagree": 0, "too_close_to_tell": 9}}, "HSE06 against r²SCAN": {"on_each_member's_sign": {"agree": 8, "disagree": 0}, "on_each_pair's_order": {"agree": 21, "disagree": 0, "too_close_to_tell": 7}, "mean_difference": 7.62, "mean_absolute_difference_as_percent_of_the_mean_size": 1.8, "mean_absolute_difference_in_changes_between_members_as_percent_of_their_mean_size": 7.7}, "PBEsol against r²SCAN": {"on_each_member's_sign": {"agree": 8, "disagree": 0}, "on_each_pair's_order": {"agree": 21, "disagree": 0, "too_close_to_tell": 7}, "mean_difference": -15.1, "mean_absolute_difference_as_percent_of_the_mean_size": 3.5, "mean_absolute_difference_in_changes_between_members_as_percent_of_their_mean_size": 28.5}, "RPBE against r²SCAN": {"on_each_member's_sign": {"agree": 8, "disagree": 0}, "on_each_pair's_order": {"agree": 19, "disagree": 0, "too_close_to_tell": 9}, "mean_difference": -2.0, "mean_absolute_difference_as_percent_of_the_mean_size": 1.0, "mean_absolute_difference_in_changes_between_members_as_percent_of_their_mean_size": 20.7}}}]}